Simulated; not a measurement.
{"formula": "TaNi14Si", "space_group": "P4/mmm", "property": "Bader charges", "method": {"name": "r²SCAN, with Bader's analysis of the density", "program": "our DFT code", "known_error": "In our tests on over 100 crystals, our DFT code's and VASP's mean charges of an element differed by 0.01 e in the median, and by about 0.3 e at most, in perchlorates, where our DFT code's match a calculation with all the electrons."}, "notes": ["Sites are numbered by element in the order of the structure's list, and are given only where an element's atoms differ by 0.05 e or more.", "A Bader charge is not an oxidation state: in a salt it's usually smaller, and in an alloy it also counts how the atoms share the space.", "Our own script averages the atoms' charges, and gives any maximum of the density on a bond between two like atoms of a non-metal or metalloid to those atoms.", "Electrons between the atoms, as in an electride, count as an atom's unless the density has a maximum there.", "The values leave out spin–orbit coupling.", "The remaining notes are on the crystal's structure and ground state.", "r²SCAN can give a metal moments that are too large, or that the real one lacks, and can choose the wrong order."], "caution": "The crystal's structure or ground state is in some doubt; see the notes after the results.", "values": {"mean_charges_e": {"Ta": 1.32, "Ni": -0.12, "Si": 0.41}, "charges_of_unlike_sites_e": {"Ni1": 0.06, "Ni2": -0.03, "Ni3": -0.01, "Ni4": -0.26, "Ni5": -0.15}, "mean_basin_volumes_Å3": {"Ta": 12.0, "Ni": 10.8, "Si": 11.2}}, "structure": {"cell": {"a": 4.997, "c": 6.982}, "sites": [["Ta", "1a", 0, 0, 0], ["Ni", "1b", 0, 0, 0.5], ["Ni", "1d", 0.5, 0.5, 0.5], ["Ni", "2e", 0, 0.5, 0.5], ["Ni", "2f", 0, 0.5, 0], ["Ni", "8r", 0.255, 0.255, 0.2534], ["Si", "1c", 0.5, 0.5, 0]], "relaxed_in": "r²SCAN", "starting_structure": "a guess, made by putting other elements into a known structure and scaling its cell"}, "ground_state": {"method": "r²SCAN", "program": "our DFT code", "energy_above_hull_meV_per_atom": 55, "magnetic_order": "ferromagnetic", "kind_of_order_is_decided_in_this_method": false}, "notes_on_the_results": {"notes": ["The remaining notes are on the crystal's structure and ground state.", "The magnetic order is undecided, since the lowest states are too close to rank with confidence."]}, "run_times": {"this_property": ["Our DFT code, r²SCAN single point with Bader charges (16 atoms, 1,176 k-points, spin-polarised): 2.6 min on 16 vCPUs (Intel Xeon)."]}}